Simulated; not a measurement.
{"formula": "CsRbZnF5", "space_group": "Pmmm", "property": "effective masses", "method": {"name": "r²SCAN without spin–orbit coupling or phonons, as the bare bands' conductivity masses, averaged over each edge's carriers at 300 K", "program": "The DFT code and BoltzTraP2 26.3.1"}, "notes": ["A carrier's mass is the harmonic mean over directions.", "The distance to the next band is the least at one k-point, among the states within 0.1 eV of the edge.", "The moments are held in their order, which a real crystal may have lost at 300 K. Another order, even of nearly the same energy, can halve or double a heavy mass.", "Values are capped at 50 mₑ. A heavier mass is only rough, and the interpolation's noise can make it far too light.", "The remaining notes are on the crystal's structure and ground state.", "By the formula's charges, its anions' p bands have holes, which r²SCAN tends to spread too far. A real crystal would probably trap those, on single anions or between two, and so have a wider gap.", "r²SCAN can choose the wrong magnetic order, or give one to a crystal that really has none."], "caution": "Some of these results are doubtful; see the notes after them.", "structure": {"cell": {"a": 4.145, "b": 5.946, "c": 6.409}, "sites": [["Cs", "1a", 0, 0, 0], ["Rb", "1g", 0, 0.5, 0.5], ["Zn", "1d", 0.5, 0, 0.5], ["F", "1c", 0, 0, 0.5], ["F", "4v", 0.5, 0.2245, 0.2937]], "relaxed_in": "r²SCAN", "starting_structure": "a guess, made by putting other elements into another crystal's structure, and relaxing or resizing it with learned potentials"}, "values": {"electron_mass_mₑ": "over 50", "electron_masses_by_direction_mₑ": {"along c": "over 50", "along b": "over 50", "along a": "over 50"}, "electron_density_of_states_mass_mₑ": 25, "effective_density_of_conduction_states_at_300_K_per_cm3": 3.1e+21, "distance_to_the_next_conduction_band_of_its_spin_eV": "over 5", "hole_mass_mₑ": 2.4, "hole_masses_by_direction_mₑ": {"along a": 0.84, "along b": 20, "along c": "over 50"}, "hole_density_of_states_mass_mₑ": 7.0, "effective_density_of_valence_states_at_300_K_per_cm3": 4.6e+20, "distance_to_the_next_valence_band_of_its_spin_eV": 0.64}, "ground_state": {"method": "r²SCAN", "program": "dft", "energy_above_hull_meV_per_atom": 0, "magnetic_order": "antiferromagnetic"}, "notes_on_the_results": {"notes": ["Electrons: 110 mₑ along c, 150 along b and 250 along a, with a harmonic mean of 150. Their density-of-states mass, with all bands and valleys, is 24.7 mₑ. At the edge's own wavevector, the next band of its spin lies 5.83 eV higher. Among the states within 0.1 eV of the edge, that vertical distance is no smaller.", "Holes: 0.84 mₑ along a, 20.2 along b and 270 along c, with a harmonic mean of 2.42. Their density-of-states mass, with all bands and valleys, is 6.96 mₑ. At the edge's own wavevector, the next band of its spin lies 0.78 eV lower. Among the states within 0.1 eV of the edge, that vertical distance falls to about 0.64 eV.", "The gap of these bands, 0.28 eV, is well under HSE06's, 1.66, so their edges may be other states than the real ones, or have other shapes.", "The magnetic cell is twice as large as the crystal's primitive cell. That folds the bands, so the next band can be the same one, brought from another wavevector."], "on_the_method": {"known_error": "We have no test on magnets or on bands as narrow as its electrons', whose masses depend strongly on the functional, and whose real carriers often hop as small polarons."}}, "run_times": {"this_property": ["r²SCAN single point with band energies, 6 runs (16 atoms, 288 k-points, spin-polarised): from 14 s (bands at 1 k-point) to 2.5 min (bands at 320 k-points) on 16 vCPUs, summing to 4.9 min.", "BoltzTraP2, band interpolation and Boltzmann transport (16 atoms, 4 bands, 508 irreducible k-points): 5 s on 4 vCPUs (Intel Xeon).", "Together these used 79 vCPU-minutes."]}}